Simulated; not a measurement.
{"formula": "FrBaPS4", "space_group": "Pnma", "property": "orbital make-up of the electronic states", "method": {"name": "r²SCAN+rVV10, with Löwdin's projections of the states", "program": "our DFT code", "known_error": "In our tests on 61 crystals, our DFT code and VASP agreed within 0.05 eV on a centre and 1 point on a share nine times in ten, but another choice of orbitals often changes a share by 10 to 60% of itself, and typically moves a centre by 0.1 eV, or by 0.3 for an early metal's d and 0.7 for a metal's p."}, "notes": ["Our DFT code projects the states on free atoms' orbitals, made orthogonal by Löwdin's method, and our own script averages over energy, so counts and shares are approximate.", "A shell's centre is the mean energy of the middle 80% of its filled states, over all its element's atoms, and its marks are the means around their 10% and 90% points. Its count includes its share of the bonds, so a formally empty shell has one too.", "Energies are from the valence-band top, and states are counted down to −17 eV. A shell may have gaps between its marks, so its centre is a mean and needn't be a level. Weight in a distant band can pull a mark far out, and the centre too.", "The shares of the highest filled and the lowest empty state are means over any states that are degenerate with them. Those within 0.3 eV can differ, since a flatter band nearby can outweigh that state.", "The empty d shell of Ba is projected on for the shares, and not for the counts.", "The d shell of Ba is wide enough to take in part of the neighbours' states, so its weight in the filled states can be too high.", "These states are calculated without spin–orbit coupling, which would split Ba 5p.", "The remaining notes are on the crystal's structure and ground state.", "Nearly all the compounds of Fr from which the hull is built are copies of like elements' compounds, so a missing competing phase is likelier than usual.", "The gap in r²SCAN+rVV10 is typically 20 to 30% too narrow, by our tests."], "caution": "Some of these results are doubtful; see the notes after them.", "structure": {"cell": {"a": 11.704, "b": 6.852, "c": 10.054}, "sites": [["Fr", "4c", 0.0645, 0.25, 0.1333], ["Ba", "4c", 0.152, 0.25, 0.5958], ["P", "4c", 0.3252, 0.25, 0.8808], ["S", "4c", 0.4107, 0.25, 0.0584], ["S", "4c", 0.433, 0.25, 0.7207], ["S", "8d", 0.2261, 0.0052, 0.8663]], "relaxed_in": "r²SCAN+rVV10", "starting_structure": "a guess, made by putting other elements into another crystal's structure, with its cell estimated from like compounds, by learned potentials and a fit to DFT's volumes"}, "values": {"filled_shells": {"Ba 5p": {"electrons_per_atom": 6.0, "centre_eV": -12.01, "lower_mark_eV": -12.8, "upper_mark_eV": -11.6}, "P 3p": {"electrons_per_atom": 2.8, "centre_eV": null, "lower_mark_eV": null, "upper_mark_eV": -4.4}, "S 3p": {"electrons_per_atom": 4.9, "centre_eV": -1.98, "lower_mark_eV": -5.5, "upper_mark_eV": -0.5}}, "shares_within_0.3_eV_of_the_valence_band_top_percent": {"S 3p": 96, "Ba 5d": 1, "the rest": 2}, "shares_within_0.3_eV_of_the_conduction_band_bottom_percent": {"S 3p": 39, "Ba 5d": 11, "P 3p": 1, "the rest": 49}, "shares_of_the_highest_filled_state_percent": {"S 3p": 98, "Ba 5d": 1, "the rest": 2}, "shares_of_the_lowest_empty_state_percent": {"S 3p": 39, "Ba 5d": 10, "the rest": 51}}, "ground_state": {"method": "r²SCAN+rVV10", "program": "our DFT code", "energy_above_hull_meV_per_atom": 0, "magnetic_order": "none"}, "notes_on_the_results": {"notes": ["Part of P 3p lies far down, among the s bands, which pull its lower mark down to −12.8 eV, and can pull its centre too, which comes out at −7.56 eV, so neither is given as a value.", "The highest energy at which Ba 5p holds most of the states is −11.41 eV, and the next band begins 3.25 eV above that.", "The rest of the states lies in shells that aren't named, such as most elements' outer s, or in no orbital, as between the atoms. At the conduction-band bottom it is so large that the named shells are a poor description. Most metals' empty p shells aren't projected on, so their neighbours' counts and shares take in part of that weight."]}, "run_times": {"this_property": ["Our DFT code, r²SCAN+rVV10 single point with density of states, 2 runs (28 atoms, 36 k-points, 240-point k-mesh for the density of states): 1.9 min each on 16 vCPUs (Intel Xeon).", "Of these, the runs added for the analysis of the shells (methods run: r²SCAN+rVV10) used 30 vCPU-minutes.", "Of these, the runs added for the analysis of the band edges (methods run: r²SCAN+rVV10) used 31 vCPU-minutes.", "A calculation may also rest on runs that weren't added for it."]}}